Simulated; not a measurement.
{"reaction": "SiCl3(CH2CH2CH3) + SiH(OSiH3)3 → SiHCl2(CH2CH2CH3) + SiCl(OSiH3)3", "site": "SiH(OSiH3)3 stands for a hydride. The surface is silica.", "what": "Exchange. It breaks Si–Cl and Si–H, and makes Si–H and Si–Cl.", "about": "In area-selective deposition, unwanted growth often starts at a few sites or flaws of the surface that should stay bare. This is one first reaction at such a site, of a precursor, a fragment of one, an inhibitor, a co-reactant or a by-product. The second reactant is a small molecule that stands for one site of a surface, and its other groups only cap the bonds that would go on into the solid. It's free in the gas, so it lacks the solid's stiffness, crowding and neighbouring sites, and a cap that bends round and binds can set a value or a trend. Each molecule is taken as a monomer, though some dimerise, as many of Al's do. The entropies and rates are those of two free molecules, so they don't give a chance of sticking to a surface. The reaction was listed by rule, so the same pair may react faster in another way, and its molecules may never have been made. A complex may be held by a cap, and needn't be the lowest. Formulas show which atoms were joined at the start, and no multiple bonds.", "method": {"program": "PySCF 2.15.1, in Gaussian basis sets with density fitting. Elements beyond Kr have scalar-relativistic core potentials, and lighter ones no relativity.", "search": "The learned potential OrbMol-v2 searched each molecule's shapes, conformers and spins. It sought the path from random guesses with the bonds half made, and by drawing the free molecules together, and followed each saddle down on both sides. Isomers of one complex are taken to interconvert freely.", "structures": "The lowest few forms of each molecule and the lowest path's saddles were relaxed in ωB97X-D3(BJ), in def2-TZVP with def2-SVP on C and H. So were that path's intermediates, and the reactants' complex and the deepest one where the potential binds them by over 34 kJ/mol, in one whole spin. That functional also gave the harmonic vibrations (by finite differences), the dipoles, the Mayer bond orders and the Hirshfeld charges, whose free atoms are spherical, spin-restricted Hartree–Fock ones.", "energies": "Single points on those structures in def2-TZVPD, with no counterpoise correction. ωB97M-V is the main method, and each molecule has the spin that is lowest in it. Open shells are unrestricted, and so is a singlet saddle, pair's complex or molecule with a partly filled d shell, where ωB97X-D3(BJ) finds that lower. Those states were tested for stability only in that functional, from which the others start. The d⁰ molecules of Cr, Ru and Os were tested too, unless a doubt says otherwise, but are taken as open shells only where all four functionals prefer that by 8 kJ/mol or more, since exact exchange favours it. Other singlet molecules are restricted and untested. r²SCAN has no exact exchange, and usually puts barriers too low. Spin–orbit coupling is left out, but for the levels of free O, OH and halogen atoms, which are from separate first-order PBE0 runs in our DFT code.", "CCSD(T)": "On restricted Hartree–Fock orbitals with a frozen core, in def2-TZVPP, plus MP2's change on going to def2-QZVPP. It isn't extrapolated to a complete basis. Transition metals' outer s and p shells, and the d shells of Ga to Br and In to I, are correlated in these valence bases with no counterpoise correction, which overbinds their saddles and complexes (by up to 26 kJ/mol, or 39%, in a few tests in MP2).", "thermal_terms": "Ideal gases at 1 bar, of rigid rotors with unscaled harmonic vibrations, each in one conformer. The entropy of modes under about 100 cm⁻¹ is damped by Grimme's formula. All the methods share these terms.", "rates": "Transition-state theory from the free reactants over each saddle, with Eckart's tunnelling. That is in series with their meeting, as hard spheres 5 Å across, and with the products' parting, by detailed balance with such a meeting (or for a single product, with its falling apart at kT/h). They're forward rates, in the limit of high pressure, with any complex in a steady state. An error of 10 kJ/mol changes one eightfold at 300 °C. The shared entropies' error can be tenfold too, and isn't in the spread."}, "known_errors": ["Against measurements on small molecules, ωB97M-V missed three of our five marks. Its reaction enthalpies are off by 7 kJ/mol on average (8%) in 27 cases with no transition metal, which passed, and by 20 (24%) in 14 with one, which missed. Its 16 rates of abstraction are off threefold on average, which passed. Its 12 other rates are off twentyfold, and their changes between like cases by 106%, which missed. The worst are its only two of transition metals: Ti(NMe2)4 with NH3 is ten million times too slow, for no known reason, and Fe(CO)4 with H2, which changes spin, 20,000 times too fast. Its 20 activation energies are off by 7 kJ/mol (42%), which missed. In that order CCSD(T), which lacks that Ti case, is off by 6%, 16%, elevenfold, eightfold and 21%. Four more cases have no calculated rate. Nearly all the rates are of silanes and germanes, and none is of Mo, W, Ru, Rh or Ir, nor of an exchange between centres, a silylation, an addition to an oxo or a transfer of O.", "In 47 random cases with a rate, most of them small, a separate search from other random starts gave one over ten times higher in 1 (2%), by 300,000 times, and over ten times lower in 2.", "DFT refines only the potential's lowest saddle for a stage, unless that fails. ", "No site's model was checked against a measurement on a surface. So a small difference between two sites may be chance."], "molecules": {"SiCl3(CH2CH2CH3)": {"spin": "singlet", "reacting_bonds": ["Si–Cl 2.04 Å, order 1.20"], "charges_e": ["Si +0.36"], "dipole_D": 2.25, "symmetry_number": 1}, "SiH(OSiH3)3": {"spin": "singlet", "reacting_bonds": ["Si–H 1.47 Å, order 0.97"], "charges_e": ["Si +0.56"], "dipole_D": 0.9, "symmetry_number": 3}, "SiHCl2(CH2CH2CH3)": {"spin": "singlet", "reacting_bonds": ["Si–H 1.48 Å, order 0.95"], "charges_e": ["Si +0.36"], "dipole_D": 2.13, "symmetry_number": 1}, "SiCl(OSiH3)3": {"spin": "singlet", "reacting_bonds": ["Si–Cl 2.06 Å, order 1.12"], "charges_e": ["Si +0.57"], "dipole_D": 0.12, "symmetry_number": 3}}, "reaction_enthalpy_at_298_K_kJ_mol": {"ωB97M-V": -5.7, "PW6B95-D3(BJ)": -3.7, "PBE0-D3(BJ)": -5.8, "r²SCAN-D4": -7.7, "CCSD(T)": -7.6, "range": "4.0 kJ/mol, of values near zero", "signs": "agree"}, "of_which_zero_point_kJ_mol": -1.5, "reaction_entropy_at_298_K_J_mol_K": 13.7, "ωB97M-V_reaction_free_energy_at_1_bar_kJ_mol": {"100 °C": -10.4, "200 °C": -11.1, "300 °C": -11.6, "400 °C": -12.1}, "paths": [{"whole_spin": "singlet", "tries": 224, "path": "The lowest found. A lower one may exist.", "stages": [{"saddle_between": "the reactants' complex and the products' complex, by descents on the potential, whose saddle is like this one", "imaginary_mode_cm-1": "160i", "enthalpy_over_the_free_reactants_at_298_K_kJ_mol": {"ωB97M-V": 164.8, "PW6B95-D3(BJ)": 152.7, "PBE0-D3(BJ)": 154.7, "r²SCAN-D4": 158.5, "range": "12.1 kJ/mol, 8% of their mean size", "signs": "agree"}, "of_which_zero_point_kJ_mol": 4.7, "entropy_at_298_K_J_mol_K": -210.0, "parting": ["Si–Cl 2.53 Å, order 0.46", "Si–H 1.65 Å, order 0.40"], "forming": ["Si–H 1.55 Å, order 0.54", "Si–Cl 2.55 Å, order 0.43"], "other_bonds_between_the_two": ["Si–Si 2.95 Å, order 0.20"], "charge_on_the_first_reactants_atoms_e": 0.0, "structure_Å": "C 0.00 0.00 0.00; H 0.98 0.47 0.19; H 0.18 -1.02 -0.37; H -0.49 0.56 -0.81; C -0.86 -0.01 1.26; H -0.33 -0.56 2.06; H -1.00 1.02 1.63; C -2.23 -0.66 1.03; H -2.13 -1.70 0.70; H -2.80 -0.10 0.27; Si -3.26 -0.62 2.57; Cl -3.97 1.35 2.60; Cl -1.98 -2.66 3.35; Cl -4.98 -1.68 2.73; Si 0.58 -2.06 5.20; H 1.03 -1.71 3.84; H 0.30 -3.51 5.31; H 1.62 -1.68 6.18; O -0.76 -1.17 5.61; Si -2.33 -1.08 5.32; H -2.59 -0.27 3.92; O -2.81 0.32 5.99; Si -4.28 0.93 6.42; H -4.56 0.60 7.84; H -4.23 2.40 6.24; H -5.34 0.35 5.56; O -3.37 -2.17 5.88; Si -3.65 -3.81 5.82; H -4.42 -4.11 7.05; H -2.37 -4.55 5.84; H -4.45 -4.15 4.63"}]}], "rates": {"°C": [100, 200, 300, 400], "log10_rate_constant_cm3_per_molecule_and_s": {"ωB97M-V": [-40.5, -35.4, -32.1, -29.7], "PW6B95-D3(BJ)": [-38.8, -34.1, -31.0, -28.7], "PBE0-D3(BJ)": [-39.1, -34.3, -31.1, -28.9], "r²SCAN-D4": [-39.6, -34.7, -31.5, -29.2], "range": [1.7, 1.3, 1.1, 1.0]}, "ωB97M-V_log10_chance_per_collision": [-30.8, -25.8, -22.5, -20.2], "ωB97M-V_limited_at_300_°C_by": "a saddle", "ωB97M-V_tunnelling_factor_at_the_highest_saddle": [1.0, 1.0, 1.0, 1.0]}, "run_times": ["search over shapes, conformers and spins, with the learned potential OrbMol-v2, 4 runs (14 to 17 atoms): 35 to 73 s each on 4 vCPUs (AMD EPYC, Intel Xeon).", "ωB97X-D3(BJ) relaxations and vibrations, and single points in four functionals, in PySCF, 3 runs (14 to 17 atoms): 320 to 1,118 s each on 8 vCPUs (AMD EPYC).", "ωB97X-D3(BJ) relaxations and vibrations, and single points in four functionals, in PySCF (17 atoms): 846 s on 16 vCPUs (AMD EPYC).", "search for a reaction's path, with the learned potential OrbMol-v2, 2 runs (31 atoms): 879 to 1,258 s each on 16 vCPUs (AMD EPYC, Intel Xeon).", "ωB97X-D3(BJ) saddle search and vibrations, and single points in four functionals, in PySCF (31 atoms): 4,366 s on 32 vCPUs (Intel Xeon).", "CCSD(T) in a triple-zeta basis, and MP2 in that and a quadruple-zeta one, in PySCF, 3 runs (14 to 17 atoms): 1,251 to 1,480 s each on 16 vCPUs (AMD EPYC, Intel Xeon).", "CCSD(T) in a triple-zeta basis, and MP2 in that and a quadruple-zeta one, in PySCF (17 atoms): 2,468 s on 32 vCPUs (AMD EPYC)."]}